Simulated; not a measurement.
{"material": "P6₃/mmc Co(0001) on F-43m InAs(110)", "family": "metals on semiconductors and insulators", "design": {"substrate": "InAs", "film": "Co", "fit": 1}, "method": "One abrupt interface between two stoichiometric slabs in vacuum, at 0 K, with the film strained to the substrate. Indices are on the axes of each space group's standard setting. Each crystal was relaxed beforehand in r²SCAN+rVV10 in VASP. The learned potential PET-MAD ranked its faces and endings, and with D3 chose the arrangement, and but for magnetic metals and some other magnets set the film's thinning and inner displacements and each slab's far face, which DFT holds as they are. r²SCAN+rVV10 in our DFT code (PAW, 480 eV, dipole correction) relaxed up to 6 Å on each side of the interface, and the same atoms of each slab alone, for up to three pairs of endings. The values are those of the pair with the highest work of separation less the cost of its two cuts, which is the potential's less what the bare slabs gain in DFT. Band edges are those of the unstrained bulk crystals in HSE06, plus any spin–orbit shift from r²SCAN in VASP, lined up by the atoms' potentials in each slab's middle, and followed to the interface along any field there.", "check_against_measurements": {"summary": "The barriers were compared with published measurements on 249 pairs, whatever face was measured and with a pair's two barriers related by its measured gap, and were 0.45 eV off for electrons and 0.53 for holes (root mean square), with the largest misses on wide gaps. Their differences between two substrates under one metal beat predicting none, though for electrons only narrowly without the gaps of over 5 eV, but those between two metals on one substrate didn't: they were 0.44 eV off against 0.38, though 70% of those measured at 0.2 eV or more had the right sign. The works were compared with those of 62 pairs, mostly from liquid drops on ceramics or glass and then raised by 28% (the median by which the solid metals' calculated surface energies exceed their liquids' measured surface tensions), and were 0.76 J/m² too high on average, most of all on nitrides, SiC and diamond, and their differences were worse than predicting none (1.04 against 0.54 J/m²). The dipole is unchecked. Where two metals' barriers were calculated to differ by 0.65 eV or more, the measured difference was typically a third of that, so a ranking of metals is the calculation's, and may not hold in real contacts. The 25 electron barriers that were calculated at 0.6 eV or less, with 1.5 eV or more for holes, were 0.5 eV too low on average. About a fifth of the library was added after this comparison: most of its magnets, ordered alloys and semimetals, every crystal of over 24 atoms, and those with Pr, Nd or a noble gas. Eleven electron barriers with those metals, seven of them Cr's, were then 0.77 eV off, or 0.43 without Cr on BN, which was 2.2 eV too low. Three more were stopped unfinished.", "properties": {"electron barrier": {"bar": "missed, with an error in a change of substrate of 0.63 eV, against a bar of 0.40 and 1.31 for predicting no change", "least_change_taken_as_resolved": "0.65 eV"}, "hole barrier": {"bar": "missed, with an error in a change of substrate of 0.80 eV, against a bar of 0.40 and 1.71 for predicting no change", "least_change_taken_as_resolved": "0.8 eV"}}, "failed": {"a barrier's change between two metals on one substrate": "an error of 0.44 eV, against a bar of 0.40 and 0.38 for predicting no change", "work of separation": "an error in a change of 1.04 J/m², against a bar of 0.45 and 0.54 for predicting no change"}}, "known_limit": "Against measurements of liquid metals on crystals with a gap, this method's works of separation did worse than predicting no change. They are those of ideal, clean faces, and can be many times the measured ones, above all on diamond, SiC and nitrides. Our DFT code often warns that a k-mesh, which is shifted off Γ, lacks the crystal's symmetry. For 107 bulk crystals with that warning, the HSE06 gaps were within 0.1 eV of VASP's. Its effect on the slabs is untested.", "warnings": ["Nothing tests how far the two crystals would react in time, or whether this interface could be grown. Other faces, endings or oxygen contents can give very different values."], "caution": "Some of these results are doubtful; see the notes after them.", "substrate": {"formula": "InAs", "space_group": "F-43m", "lattice_lengths_A": [6.088, 6.088, 6.088], "face": "(110)", "cells_in_the_ending": 1, "outer_planes_before_relaxing": "InAs, InAs at 2.2 Å", "on_the_relaxed_bare_face": "each element's outermost atom lies at a depth of 0.0 Å for As and 0.7 Å for In", "hse06_gap_eV": 0.29, "r2scan_rvv10_gap_without_spin_orbit_coupling_eV": 0.12, "spin_orbit_coupling_included": true, "bare_ionisation_energy_eV": 5.13, "bare_electron_affinity_eV": 4.84}, "film": {"formula": "Co", "space_group": "P6_3/mmc", "lattice_lengths_A": [2.466, 2.466, 4.003], "face": "(0001)", "cells_in_the_ending": 1, "outer_planes_before_relaxing": "Co, Co at 2.0 Å", "note": "The lattice lengths are the unstrained crystal's, and the bare levels the strained film's.", "bare_work_function_eV": 5.09}, "fit": "10 cells of Co(0001) on 2 of InAs(110), with [1-100] along [1-10], in 52.4 Å² and 104 atoms; the film is strained by +0.8% and −1.3% in the plane and +0.3% along its normal", "values": {"electron_barrier_eV": -0.5, "hole_barrier_eV": 0.79, "work_of_separation_J_per_m2": 1.86, "shortest_distance_across_A": 2.39, "interface_dipole_eV": 0.75}, "standard_errors": {"electron_barrier_eV": 0.5, "hole_barrier_eV": 0.5, "interface_dipole_eV": 0.5}, "definitions": {"electron_barrier_eV": "The substrate's conduction edge less the Fermi level.", "hole_barrier_eV": "The Fermi level less the substrate's valence edge.", "work_of_separation_J_per_m2": "The energy to part the interface into two relaxed slabs, with the film still strained.", "shortest_distance_across_A": "The shortest distance between an atom of the substrate and one of the film.", "interface_dipole_eV": "How far joining raises the film's levels against the substrate's, from where a common vacuum level puts them.", "standard_errors": "Rough allowances for tied endings, a field in a slab, charge in r²SCAN's bands or a semimetal's gap on the k-mesh. They aren't statistical, and leave out the method's own error."}, "search": ["the learned potential PET-MAD, with D3's dispersion, relaxed 32 placings, and has a work of separation of 2.49 J/m² for this one", "InAs ends, before relaxing and in one cell of its face, in InAs, InAs at 2.2 Å", "Co ends, before relaxing and in one cell of its face, in Co, Co at 2.0 Å", "the potential has no spin, and was given Ni in place of Co", "in the search, ferromagnetic Co kept its bulk's structure throughout"], "other_endings": [], "bonding": "shortest distance across 2.39 Å (Co–As, the film's atom first); contacts within 1.17 times their covalent radii and 0.7 Å of both atoms' shortest: Co–As 11.4 per nm² at 2.39–2.59 Å, Co–In 11.4 per nm² at 2.57–2.94 Å", "structure": {"cell_A": [[4.305, 0.0, 0.0], [0.0, 12.175, 0.0], [0.0, 0.0, 48.0]], "symbols": "In As In As In As In As In As In As In As In As In As In As In As In As In As In As In As In As In As In As In As In As In As In As Co Co Co Co Co Co Co Co Co Co Co Co Co Co Co Co Co Co Co Co Co Co Co Co Co Co Co Co Co Co Co Co Co Co Co Co Co Co Co Co Co Co Co Co Co Co Co Co Co Co Co Co Co Co Co Co Co Co Co Co", "substrate_atoms": 44, "positions_from_the_learned_potential_A": [[0.0, 0.43, 7.77], [2.16, 1.72, 7.03], [2.16, 3.03, 9.34], [0.01, 4.55, 9.47], [0.0, 0.02, 11.62], [2.16, 1.55, 11.56], [2.15, 3.04, 13.74], [0.0, 4.57, 13.74], [4.3, 6.09, 15.89], [2.15, 1.52, 15.89], [2.15, 3.04, 18.04], [4.3, 4.57, 18.04], [0.0, 0.0, 20.19], [2.15, 1.52, 20.19], [2.15, 3.04, 22.35], [0.0, 4.57, 22.35], [0.0, 0.04, 24.43], [2.15, 1.52, 24.53], [2.02, 3.03, 26.66], [4.18, 4.55, 26.54], [0.25, 11.73, 28.86], [1.85, 2.07, 29.17], [0.0, 6.52, 7.77], [2.16, 7.81, 7.03], [2.16, 9.12, 9.34], [0.01, 10.64, 9.47], [0.0, 6.11, 11.62], [2.16, 7.64, 11.56], [2.15, 9.13, 13.74], [0.0, 10.65, 13.74], [4.3, 12.18, 15.89], [2.15, 7.61, 15.89], [2.15, 9.13, 18.04], [4.3, 10.65, 18.04], [0.0, 6.09, 20.19], [2.15, 7.61, 20.19], [2.15, 9.13, 22.35], [0.0, 10.65, 22.35], [4.29, 6.13, 24.42], [2.14, 7.61, 24.54], [2.27, 9.12, 26.67], [0.11, 10.64, 26.54], [4.02, 5.63, 28.86], [2.42, 8.15, 29.18], [3.93, 3.23, 40.97], [3.21, 4.45, 38.96], [3.93, 3.23, 36.95], [3.21, 4.45, 34.95], [3.93, 3.23, 32.94], [3.21, 4.45, 30.93], [3.93, 5.66, 40.97], [3.21, 6.88, 38.96], [3.93, 5.66, 36.95], [3.21, 6.88, 34.95], [3.93, 5.66, 32.94], [3.21, 6.88, 30.93], [1.78, 4.45, 40.97], [1.06, 5.66, 38.96], [1.78, 4.45, 36.95], [1.06, 5.66, 34.95], [1.78, 4.45, 32.94], [1.06, 5.66, 30.93], [3.93, 8.1, 40.97], [3.21, 9.32, 38.96], [3.93, 8.1, 36.95], [3.21, 9.32, 34.95], [3.93, 8.1, 32.94], [3.21, 9.32, 30.93], [1.78, 6.88, 40.97], [1.06, 8.1, 38.96], [1.78, 6.88, 36.95], [1.06, 8.1, 34.95], [1.78, 6.88, 32.94], [1.06, 8.1, 30.93], [3.93, 10.53, 40.97], [3.21, 11.75, 38.96], [3.93, 10.53, 36.95], [3.21, 11.75, 34.95], [3.93, 10.53, 32.94], [3.21, 11.75, 30.93], [1.78, 9.32, 40.97], [1.06, 10.53, 38.96], [1.78, 9.32, 36.95], [1.06, 10.53, 34.95], [1.78, 9.32, 32.94], [1.06, 10.53, 30.93], [3.93, 0.79, 40.97], [3.21, 2.01, 38.96], [3.93, 0.79, 36.95], [3.21, 2.01, 34.95], [3.93, 0.79, 32.94], [3.21, 2.01, 30.93], [1.78, 11.75, 40.97], [1.06, 0.79, 38.96], [1.78, 11.75, 36.95], [1.06, 0.79, 34.95], [1.78, 11.75, 32.94], [1.06, 0.79, 30.93], [1.78, 2.01, 40.97], [1.06, 3.23, 38.96], [1.78, 2.01, 36.95], [1.06, 3.23, 34.95], [1.78, 2.01, 32.94], [1.06, 3.23, 30.93]], "relaxed_positions_A": [[0.0, 0.43, 7.77], [2.16, 1.72, 7.03], [2.16, 3.03, 9.34], [0.01, 4.55, 9.47], [0.0, 0.02, 11.62], [2.16, 1.55, 11.56], [2.15, 3.04, 13.74], [0.0, 4.57, 13.74], [4.3, 6.09, 15.89], [2.15, 1.52, 15.89], [2.15, 3.04, 18.04], [4.3, 4.57, 18.04], [0.0, 0.0, 20.19], [2.15, 1.52, 20.19], [2.15, 3.04, 22.35], [0.0, 4.57, 22.35], [0.01, 0.06, 24.45], [2.16, 1.57, 24.52], [2.06, 3.12, 26.68], [4.22, 4.63, 26.58], [-0.06, 12.08, 28.79], [2.04, 1.75, 28.94], [0.0, 6.52, 7.77], [2.16, 7.81, 7.03], [2.16, 9.12, 9.34], [0.01, 10.64, 9.47], [0.0, 6.11, 11.62], [2.16, 7.64, 11.56], [2.15, 9.13, 13.74], [0.0, 10.65, 13.74], [4.3, 12.18, 15.89], [2.15, 7.61, 15.89], [2.15, 9.13, 18.04], [4.3, 10.65, 18.04], [0.0, 6.09, 20.19], [2.15, 7.61, 20.19], [2.15, 9.13, 22.35], [0.0, 10.65, 22.35], [4.28, 6.14, 24.45], [2.13, 7.65, 24.52], [2.22, 9.2, 26.67], [0.06, 10.71, 26.58], [4.32, 6.01, 28.77], [2.23, 7.85, 28.95], [3.94, 3.2, 40.98], [3.22, 4.42, 38.97], [3.94, 3.2, 36.97], [3.21, 4.42, 34.99], [3.99, 3.19, 32.91], [3.26, 4.4, 30.99], [3.94, 5.64, 40.98], [3.22, 6.86, 38.97], [3.94, 5.64, 36.97], [3.21, 6.85, 35.01], [3.95, 5.64, 32.96], [3.19, 6.84, 31.02], [1.79, 4.42, 40.98], [1.07, 5.64, 38.97], [1.79, 4.42, 36.97], [1.06, 5.64, 35.0], [1.82, 4.39, 32.94], [1.09, 5.58, 31.07], [3.94, 8.07, 40.98], [3.22, 9.29, 38.97], [3.94, 8.07, 36.97], [3.19, 9.29, 35.01], [3.92, 8.08, 32.93], [3.13, 9.29, 30.85], [1.79, 6.86, 40.98], [1.07, 8.07, 38.97], [1.79, 6.86, 36.97], [1.04, 8.07, 34.99], [1.78, 6.86, 32.96], [1.02, 8.05, 31.0], [3.94, 10.51, 40.98], [3.22, 11.73, 38.97], [3.94, 10.51, 36.97], [3.21, 11.73, 35.0], [3.92, 10.48, 32.95], [3.16, 11.67, 31.09], [1.79, 9.29, 40.98], [1.07, 10.51, 38.97], [1.79, 9.29, 36.97], [1.04, 10.5, 35.0], [1.78, 9.28, 32.91], [0.98, 10.5, 31.01], [3.94, 0.77, 40.98], [3.22, 1.99, 38.97], [3.94, 0.77, 36.97], [3.2, 1.99, 34.99], [3.95, 0.76, 32.96], [3.27, 1.98, 30.98], [1.79, 11.73, 40.98], [1.07, 0.77, 38.97], [1.79, 11.73, 36.97], [1.06, 0.77, 35.01], [1.77, 11.71, 32.98], [1.06, 0.74, 31.02], [1.79, 1.99, 40.98], [1.07, 3.2, 38.97], [1.79, 1.99, 36.97], [1.05, 3.2, 35.0], [1.82, 1.98, 32.91], [1.12, 3.21, 30.87]], "largest_force_eV_per_A": 0.036}, "notes_on_the_results": {"warnings": ["r²SCAN all but closes InAs's gap, so its edges are less sure.", "The Fermi level has reached r²SCAN's own conduction band, whose carriers hold it back, so the barriers are less sure. The edges are read just behind the relaxed atoms.", "A negative barrier's size isn't reliable, since the edges were corrected after the charge had settled, and the k-mesh misses the band's extremum. It means that there is little or no barrier, and that the other is about the gap."]}, "run_times": ["structure search with the learned potential PET-MAD and D3 (104 atoms): 163 s on 16 vCPUs (AMD EPYC).", "r²SCAN+rVV10 potentials and edges of a bulk crystal in our DFT code (2 atoms): 4 s on 16 vCPUs (AMD EPYC).", "HSE06 band edges of a bulk crystal in our DFT code (2 atoms): 6 s on 16 vCPUs (AMD EPYC).", "r²SCAN+rVV10 relaxation of a slab in our DFT code, 3 runs (44 to 104 atoms): 43 to 1,566 s each on 16 vCPUs (AMD EPYC).", "r²SCAN+rVV10 single point of a slab in our DFT code (104 atoms): 737 s on 60 vCPUs (Intel Xeon).", "r²SCAN+rVV10 single point of a slab in our DFT code, 2 runs (44 to 60 atoms): 44 to 73 s each on 16 vCPUs (AMD EPYC)."]}